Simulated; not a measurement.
{"subject": "Segregation of Ni to the Σ13 (510)[001] symmetric tilt boundary of Mo (bcc)", "series": ["Guests at the Σ13 (510)[001] symmetric tilt boundary of Mo (bcc), in which the guest changes", "Ni at the grain boundaries of Mo (bcc), in which the boundary changes", "Ni at the Σ13 (510)[001] symmetric tilt boundary of bcc metals, in which the host changes"], "method": "Plane-wave PAW r²SCAN, at a cutoff of 480 eV, with no spin–orbit coupling, zero-point energy or entropy. The periodic cell has 126 sites and one guest for every 0.76 nm² of the boundary, 9.3 Å from its images. Its size is fixed, and its second boundary, whose atoms are held, is 13.2 Å away. The learned potential PET-MAD proposed forms at the boundary from 22 starts. r²SCAN relaxed 7 of those forms, mostly the likeliest to be lowest. The perfect crystal, in a cell of 128 sites, was searched likewise. The starts had the guest both on sites and in holes, and an atom that it replaces goes to the perfect crystal. A guest beside a vacancy wasn't tried, and a large one may lie lower there. Relaxations ran to 0.015 eV/Å, looser than the program's default, on 6 k-points with a Gaussian smearing of 0.25 eV. Each energy is a single point on 30 k-points, at a smearing of 0.15 eV, with a search for lower electronic states, extrapolated to no smearing. In those the program solves a few k-points and interpolates to the rest, which isn't its default, and the search's trials take a coarser mesh. The other cells' meshes are about as dense. The other methods are such single points on r²SCAN's lowest structures, scaled to their own volume of Mo: PBEsol (360 eV, lengths × 0.9932) and RPBE (360 eV, lengths × 1.008). Neighbours are an element's atoms up to 1.25 times as far as its nearest. A segregation energy is a form's energy less that of the guest's lowest form in the perfect crystal, so a negative one means that the boundary binds it. Whether the guest would dissolve or precipitate isn't tested.", "known_errors": "In our tests on 14 cases in metals, twice the area moved the lowest segregation energy by 0.04 eV on average (6% of the mean size, and at most 0.20 eV), and the change in the work of separation by 0.05 eV on average (5% of the mean size, and at most 0.39 eV). Harder searches on other potentials found a form over 0.05 eV lower, in the bulk or at the boundary, in none of 40 random cases, and on the faces in 1 of 40.", "lab_check": "This sort missed its lab check, of segregation energies in metals. Differences between guests' enthalpies in one metal were off by 0.43 eV, or 139% of their measured size. The median of three of our higher-energy boundaries stood for a polycrystal. Ours is the lowest site's energy at 0 K, while a measurement is made hot, and averages over many sites.", "clean_boundary": {"method": "r²SCAN", "crystal": "bcc", "sigma": 13, "disorientation_deg": 22.62, "energy_J_m2": 1.951, "excess_volume_A": 0.21, "work_of_separation_J_m2": 4.9, "roomiest_hole_radius_A": 2.31, "roomiest_hole_radius_in_the_bulk_A": 1.76, "repeat_in_coincidence_cells": 1, "found_by": "A search of 3,068 trials on interatomic potentials, ranked by the learned PET-MAD, varied the grains' slide, the boundary's number of atoms and its repeat, at the crystal's composition. r²SCAN relaxed the lowest candidates, and this is the lowest of those that ended soundly, or the simplest that ties with it."}, "in_the_perfect_crystal": [{"form": "in place of Mo", "r²SCAN": {"site_without_the_guest": {"neighbours": "14 Mo at a mean 2.91 Å", "Voronoi_volume_A3": 15.6}, "guest_to_neighbours_A": {"Mo": [2.73, 2.73, 2.73, 2.73, 2.73, 2.74, 2.74, 2.74, 3.09, 3.09, 3.1, 3.1, 3.1, 3.1]}, "guest_Voronoi_volume_A3": 15.5, "largest_move_of_the_host_A": 0.06, "guest_Bader_charge_e": -0.45}}], "at_the_boundary": [{"form": "interstitial, on the plane", "such_places_per_nm2": 3.95, "r²SCAN": {"nearest_site_of_the_clean_cell_A": 2.3, "guest_to_neighbours_A": {"Mo": [2.44, 2.44, 2.44, 2.44, 2.46, 2.46, 2.5, 2.51, 2.93]}, "guest_Voronoi_volume_A3": 12.3, "largest_move_of_the_host_A": 0.17, "guest_Bader_charge_e": -0.89, "segregation_energy_eV": -1.63}}, {"form": "in place of Mo, 1.3 Å from the plane", "such_places_per_nm2": 7.9, "r²SCAN": {"site_without_the_guest": {"neighbours": "10 Mo at a mean 2.78 Å", "Voronoi_volume_A3": 16.1}, "guest_to_neighbours_A": {"Mo": [2.51, 2.52, 2.52, 2.61, 2.61, 2.68, 2.68, 2.74, 3.02, 3.1]}, "guest_Voronoi_volume_A3": 14.7, "largest_move_of_the_host_A": 0.22, "guest_Bader_charge_e": -0.66, "segregation_energy_eV": -1.22}}, {"form": "in place of Mo, on the plane (the tightest site)", "such_places_per_nm2": 3.95, "r²SCAN": {"site_without_the_guest": {"neighbours": "13 Mo at a mean 2.84 Å", "Voronoi_volume_A3": 15.0}, "guest_to_neighbours_A": {"Mo": [2.62, 2.62, 2.62, 2.62, 2.71, 2.71, 2.73, 2.73, 2.91, 2.91, 3.04, 3.14, 3.14]}, "guest_Voronoi_volume_A3": 14.6, "largest_move_of_the_host_A": 0.12, "guest_Bader_charge_e": -0.55, "segregation_energy_eV": -0.57}}, {"form": "in place of Mo, 2.2 Å from the plane", "such_places_per_nm2": 7.9, "r²SCAN": {"site_without_the_guest": {"neighbours": "12 Mo at a mean 2.89 Å", "Voronoi_volume_A3": 16.5}, "guest_to_neighbours_A": {"Mo": [2.59, 2.59, 2.63, 2.63, 2.7, 2.83, 2.84, 2.98, 2.98, 3.12, 3.12, 3.2]}, "guest_Voronoi_volume_A3": 15.9, "largest_move_of_the_host_A": 0.15, "guest_Bader_charge_e": -0.55, "segregation_energy_eV": -0.51}}, {"form": "in place of Mo, 3.0 Å from the plane", "such_places_per_nm2": 7.9, "r²SCAN": {"site_without_the_guest": {"neighbours": "14 Mo at a mean 2.90 Å", "Voronoi_volume_A3": 15.4}, "guest_to_neighbours_A": {"Mo": [2.6, 2.6, 2.68, 2.68, 2.7, 2.7, 2.85, 2.85, 2.86, 2.89, 3.04, 3.14, 3.14]}, "guest_Voronoi_volume_A3": 14.9, "largest_move_of_the_host_A": 0.13, "guest_Bader_charge_e": -0.51, "segregation_energy_eV": -0.41}}, {"form": "in place of Mo, 1.6 Å from the plane", "such_places_per_nm2": 7.9, "r²SCAN": {"site_without_the_guest": {"neighbours": "14 Mo at a mean 2.93 Å", "Voronoi_volume_A3": 16.0}, "guest_to_neighbours_A": {"Mo": [2.66, 2.66, 2.68, 2.69, 2.8, 2.83, 2.83, 2.89, 2.9, 3.11, 3.12, 3.13, 3.24, 3.32]}, "guest_Voronoi_volume_A3": 15.8, "largest_move_of_the_host_A": 0.13, "guest_Bader_charge_e": -0.45, "segregation_energy_eV": -0.15}}, {"form": "in place of Mo, on the plane (the roomiest site)", "such_places_per_nm2": 3.95, "r²SCAN": {"site_without_the_guest": {"neighbours": "15 Mo at a mean 3.09 Å", "Voronoi_volume_A3": 18.9}, "guest_to_neighbours_A": {"Mo": [2.85, 2.87, 2.87, 2.88, 3.01, 3.01, 3.02, 3.02, 3.07, 3.07, 3.07, 3.1, 3.33]}, "guest_Voronoi_volume_A3": 18.8, "largest_move_of_the_host_A": 0.08, "guest_Bader_charge_e": -0.33, "segregation_energy_eV": -0.04}}], "lowest_form": {"segregation_energy_eV": {"r²SCAN": -1.63, "PBEsol": -1.54, "RPBE": -1.37}, "agreement": "The methods agree on the sign. In r²SCAN, PBEsol and RPBE the boundary binds the guest. They span 0.26 eV, or 16% of the largest."}, "cohesion": {"method": "The cell is parted at the weakest cut that was found for the clean boundary (others may be as weak) by 13 Å of vacuum, with a dipole correction, and relaxed. The change in the work of separation is the guest's energy on the faces less that in its lowest form at the boundary (Rice and Wang's measure), so a positive one strengthens it and a negative one embrittles it. This is ideal brittle parting, with no plasticity, and it matters only as far as the guest gathers there. r²SCAN relaxed 3 of the potential's forms on the faces.", "lab_check": "This sort passed its lab check, of the sign of a guest's effect on cohesion in metals. Most of those measurements are loose, and the size of the change is unchecked.", "with_the_guest_in_its_lowest_form_on_or_just_under_either_face": {"form": "in place of Mo, 0.8 Å beneath the outermost plane of a face, though open to the vacuum", "r²SCAN": {"site_without_the_guest": {"neighbours": "9 Mo at a mean 2.90 Å"}, "guest_to_neighbours_A": {"Mo": [2.53, 2.53, 2.55, 2.55, 2.79, 3.05, 3.05, 3.08, 3.15]}, "largest_move_of_the_host_A": 0.16, "guest_Bader_charge_e": -0.53, "change_in_work_function_eV": 0.02, "segregation_energy_eV": -1.78}, "change_in_work_of_separation_eV_per_guest": {"r²SCAN": -0.15, "PBEsol": -0.13, "RPBE": -0.27}, "at_this_coverage": {"r²SCAN": {"J_m2": -0.03, "percent_of_the_clean_work": -0.6}}, "agreement": "The methods agree on the sign. In r²SCAN, PBEsol and RPBE it lowers the work of separation of the boundary. They span 0.14 eV, or 52% of the largest."}, "with_the_guest_left_where_that_cut_finds_it": {"form": "added, 0.3 Å beyond the outermost plane of a face", "r²SCAN": {"guest_to_neighbours_A": {"Mo": [2.46, 2.47, 2.57, 2.57, 2.6, 2.94]}, "largest_move_of_the_host_A": 0.09, "guest_Bader_charge_e": -0.63, "change_in_work_function_eV": 0.16, "segregation_energy_eV": -1.43}, "change_in_work_of_separation_eV_per_guest": {"r²SCAN": 0.19, "PBEsol": 0.19, "RPBE": 0.03}, "at_this_coverage": {"r²SCAN": {"J_m2": 0.04, "percent_of_the_clean_work": 0.8}}, "agreement": "In r²SCAN and PBEsol it raises the work of this parting, which isn't the easiest. In RPBE the value is within 0.05 eV of zero. They span 0.16 eV, or 84% of the largest."}}, "structure": {"about": "The lowest form at the boundary, relaxed in r²SCAN, in Å, from the guest outwards. The boundary is normal to z.", "cell": [[4.726, 8.033, 0.0], [-4.726, 8.033, 0.0], [0.0, 0.0, 26.383]], "atoms": "Ni 0.00 0.00 0.00; Mo 1.65 1.19 -1.34; Mo -1.65 1.20 1.34; Mo -1.66 1.19 -1.34; Mo 1.66 1.19 1.34; Mo 0.01 -0.70 2.36; Mo 0.00 -0.70 -2.36; Mo 1.61 -1.92 0.00; Mo -1.62 -1.92 0.00; Mo 0.00 2.93 0.00; Mo 0.00 2.47 -3.00; Mo 0.00 2.47 3.00; Mo -3.15 -0.70 2.22; Mo 3.15 -0.70 -2.22; Mo 3.16 -0.70 2.22; Mo -3.16 -0.70 -2.22; Mo 0.00 -3.66 1.62; Mo 0.00 -3.66 -1.62; Mo 1.57 0.59 -4.22; Mo -1.57 0.59 4.22; Mo -1.58 0.59 -4.22; Mo 1.58 0.59 4.22; Mo -1.58 -2.48 3.48; Mo 1.58 -2.48 -3.49; Mo -1.59 -2.48 -3.48; Mo 1.59 -2.48 3.48; Mo -1.56 4.34 1.61; Mo -1.57 4.34 -1.61; Mo 1.57 4.34 -1.61; Mo 1.57 4.34 1.61; Mo -3.16 2.49 3.01; Mo 3.16 2.49 -3.01; Mo -3.17 2.49 -3.01; Mo 3.17 2.49 3.01; Mo -1.56 -5.04 0.00; Mo 1.57 -5.04 0.00; Mo 0.00 -1.26 5.39; Mo 0.00 -1.26 -5.39; Mo 0.00 6.12 0.00; Mo 1.57 3.71 -4.77; Mo -1.58 3.71 -4.77; Mo -1.57 3.71 4.77; Mo 1.58 3.71 4.77; Mo 0.00 1.85 6.01; Mo 0.00 1.85 -6.01; Mo -3.15 -1.25 5.35; Mo 3.15 -1.25 -5.35; Mo 3.16 -1.25 5.35; Mo -3.16 -1.25 -5.35; Mo 0.00 -4.32 4.77; Mo 0.00 -4.32 -4.76; Mo 0.00 5.55 3.47; Mo 0.00 5.55 -3.47; Mo 0.01 -6.88 1.27; Mo -0.01 -6.88 -1.27; Mo -3.15 1.85 6.02; Mo 3.15 1.85 -6.02; Mo -3.15 1.85 -6.02; Mo 3.15 1.85 6.02; Mo 1.57 -0.02 -7.23; Mo -1.57 -0.02 7.23; Mo -1.58 -0.02 -7.23; Mo 1.58 -0.02 7.23; Mo -1.57 -3.10 6.62; Mo 1.57 -3.10 -6.62; Mo -1.58 -3.10 -6.62; Mo 1.58 -3.10 6.62; Mo 0.00 4.93 -6.62; Mo 0.00 4.93 6.62; Mo 0.00 -7.45 -4.19; Mo 0.00 -7.45 4.19; Mo -1.57 3.08 7.88; Mo 1.57 3.08 -7.88; Mo -1.58 3.08 -7.88; Mo 1.58 3.08 7.88; Mo 0.00 -1.88 8.47; Mo 0.00 -1.88 -8.47; Mo 0.00 1.25 9.04; Mo 0.00 1.25 -9.04; Mo -3.15 -1.88 8.46; Mo 3.15 -1.88 -8.47; Mo 3.15 -1.88 8.46; Mo -3.15 -1.88 -8.47; Mo 0.00 -4.95 -7.88; Mo 0.00 -4.95 7.88; Mo -3.15 1.25 9.04; Mo 3.15 1.24 -9.04; Mo 3.15 1.24 9.04; Mo -3.15 1.24 -9.04; Mo 1.57 -0.64 -10.23; Mo -1.57 -0.64 10.23; Mo -1.58 -0.64 -10.23; Mo 1.58 -0.64 10.23; Mo -1.57 -3.73 9.75; Mo -1.58 -3.73 -9.75; Mo 1.57 -3.73 -9.75; Mo 1.58 -3.73 9.75; Mo 0.00 4.31 -9.75; Mo 0.00 4.31 9.75; Mo 0.00 8.02 -7.22; Mo 0.00 8.02 7.22; Mo -1.58 2.53 11.01; Mo 1.57 2.53 -11.01; Mo -1.58 2.53 -11.01; Mo 1.58 2.53 11.01; Mo 0.00 -2.53 11.59; Mo 0.00 -2.53 -11.59; Mo 0.00 0.68 11.92; Mo 0.00 0.68 -11.92; Mo 3.15 -2.53 11.59; Mo 3.15 -2.53 -11.59; Mo -3.15 -2.53 11.59; Mo -3.15 -2.53 -11.59; Mo 0.00 -5.51 -11.01; Mo 0.00 -5.50 11.01; Mo 3.15 0.67 11.92; Mo 3.15 0.67 -11.92; Mo -3.15 0.67 11.92; Mo -3.15 0.67 -11.92; Mo 0.00 7.39 -10.22; Mo 0.00 7.39 10.22; Mo 1.57 -1.16 13.19; Mo -1.58 -1.17 13.19; Mo 0.00 3.72 13.19; Mo 1.57 -4.31 13.19; Mo -1.58 -4.31 13.19; Mo 0.00 6.87 13.19"}, "run_times": ["relaxations with the learned potential PET-MAD, which propose the guest's sites, 3 runs (126 to 128 atoms): 70 to 167 s each on 16 vCPUs (AMD EPYC).", "r²SCAN relaxation, 3 runs (126 to 128 atoms): 139 to 718 s each on 8 vCPUs (AMD EPYC, Intel Xeon).", "r²SCAN relaxation, in which at least one calculation stopped for want of memory, 2 runs: 397 to 424 s each on 8 vCPUs (AMD EPYC).", "r²SCAN relaxation (128 atoms): 18 s on one H200.", "r²SCAN relaxation, 8 runs (125 to 129 atoms): 16 to 53 s each on one H100.", "r²SCAN single point, with a search for lower electronic states, in the DFT code, 5 runs (126 to 128 atoms): 39 to 87 s each on one H100.", "r²SCAN single point, with a search for lower electronic states, in the DFT code (128 atoms): 38 s on one H200.", "PBEsol stresses of the perfect crystal, for its lattice, in the DFT code (1 atoms): 5 s on 16 vCPUs (AMD EPYC).", "PBEsol single point, with a search for lower electronic states, in the DFT code (128 atoms): 30 s on one H200.", "PBEsol single point, with a search for lower electronic states, in the DFT code, 6 runs (126 to 128 atoms): 22 to 44 s each on one H100.", "RPBE stresses of the perfect crystal, for its lattice, in the DFT code (1 atoms): 4 s on 16 vCPUs (AMD EPYC).", "RPBE single point, with a search for lower electronic states, in the DFT code, 2 runs (128 atoms): 15 to 21 s each on one H200.", "r²SCAN relaxation, 7 runs (126 to 127 atoms): 465 to 1,228 s each on 16 vCPUs (AMD EPYC, Intel Xeon).", "r²SCAN single point, with a search for lower electronic states, in the DFT code, 7 runs (126 to 127 atoms): 1,043 to 2,027 s each on 16 vCPUs (AMD EPYC, AMD EPYC 9755, Intel Xeon, Intel Xeon 6975P-C, Intel Xeon Platinum 8488C).", "r²SCAN single point, with a search for lower electronic states, in the DFT code, in which at least one calculation stopped for want of memory: 534 s on 16 vCPUs (AMD EPYC).", "r²SCAN single point, with a search for lower electronic states, in the DFT code (126 atoms): 576 s on 32 vCPUs (AMD EPYC).", "RPBE single point, with a search for lower electronic states, in the DFT code, 5 runs (126 to 127 atoms): 28 to 46 s each on one H100."]}